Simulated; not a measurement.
{"formula": "BaAgSi", "space_group": "P2_13", "property": "Bader charges", "method": {"name": "r²SCAN, with Bader's analysis of the density", "program": "our DFT code", "known_error": "In our tests on over 100 crystals, our DFT code's and VASP's mean charges of an element differed by 0.01 e in the median, and by about 0.3 e at most, in perchlorates, where our DFT code's match a calculation with all the electrons."}, "notes": ["A Bader charge is not an oxidation state: in a salt it's usually smaller, and in an alloy it also counts how the atoms share the space.", "Our own script averages the atoms' charges, and gives any maximum of the density on a bond between two like atoms of a non-metal or metalloid to those atoms.", "Electrons between the atoms, as in an electride, count as an atom's unless the density has a maximum there."], "structure": {"cell": {"a": 6.908}, "sites": [["Ba", "4a", 0.1097, 0.1097, 0.1097], ["Ag", "4a", 0.401, 0.401, 0.401], ["Si", "4a", 0.8283, 0.8283, 0.8283]], "relaxed_in": "r²SCAN", "starting_structure": "a guess, made by putting other elements into a known structure and scaling its cell"}, "values": {"mean_charges_e": {"Ba": 1.24, "Ag": -0.68, "Si": -0.56}, "mean_basin_volumes_Å3": {"Ba": 29.0, "Ag": 27.1, "Si": 26.2}}, "ground_state": {"method": "r²SCAN", "program": "our DFT code", "energy_above_hull_meV_per_atom": 90, "magnetic_order": "none"}, "run_times": {"this_property": ["Our DFT code, r²SCAN single point with Bader charges (12 atoms, 250 k-points): 30 s on 4 vCPUs (AMD EPYC)."]}}